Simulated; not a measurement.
{"material": "P-3m1 CaO₂H₂(0001) on P2₁/c LaVO₄(010)", "family": "junctions of semiconductors and insulators", "design": {"substrate": "LaVO4", "film": "CaO2H2", "fit": 1}, "method": "One abrupt interface between two stoichiometric slabs in vacuum, at 0 K, with the film strained to the substrate. Indices are on the axes of each space group's standard setting. Each crystal was relaxed beforehand in r²SCAN+rVV10 in VASP. The learned potential PET-MAD ranked its faces and endings, and with D3 chose the arrangement, and but for magnetic metals and some other magnets set the film's thinning and inner displacements and each slab's far face, which DFT holds as they are. r²SCAN+rVV10 in our DFT code (PAW, 480 eV, dipole correction) relaxed up to 6 Å on each side of the interface, and the same atoms of each slab alone, for up to three pairs of endings. The values are those of the pair with the highest work of separation less the cost of its two cuts, which is the potential's less what the bare slabs gain in DFT. Band edges are those of the unstrained bulk crystals in HSE06, plus any spin–orbit shift from r²SCAN in VASP, lined up by the atoms' potentials in each slab's middle, and followed to the interface along any field there.", "check_against_measurements": {"summary": "The valence offsets were compared with published measurements on 103 pairs, whatever face was measured, and the conduction offsets on 40, many of them derived from measured gaps. They were 0.91 and 0.93 eV off (root mean square). Half of the valence offsets were within 0.38 eV, but 19 missed by over 1 eV, and the worst by 3.9 eV. Sorted afterwards, those with a face that is said to be made neutral by a partly filled plane, or with a warning of a field, did no better than predicting no change, and those with a gap of over 6 eV were about 1.2 eV off. The work and the dipole are unchecked. About a fifth of the library was added after this comparison: most of its magnets, ordered alloys and semimetals, every crystal of over 24 atoms, and those with Pr, Nd or a noble gas.", "properties": {"valence offset": {"bar": "missed, with a mean error in a change of 0.92 eV, against a bar of 0.35 and 1.76 for predicting no change", "least_change_taken_as_resolved": "0.95 eV"}, "conduction offset": {"bar": "missed, with a mean error in a change of 0.70 eV, against a bar of 0.35 and 1.42 for predicting no change", "least_change_taken_as_resolved": "0.95 eV"}}}, "warnings": ["Nothing tests how far the two crystals would react in time, or whether this interface could be grown. Other faces, endings or oxygen contents can give very different values."], "caution": "Some of these results are doubtful; see the notes after them.", "substrate": {"formula": "LaVO4", "space_group": "P2_1/c", "lattice_lengths_A": [6.707, 7.258, 8.361], "face": "(010)", "cells_in_the_ending": 1, "outer_planes_before_relaxing": "O, O at 0.8 Å, LaVO at 1.2 Å, O at 1.6 Å (the cut goes through a plane of O₂, and leaves it partly filled, with O)", "on_the_relaxed_bare_face": "each element's outermost atom lies at a depth of 0.0 Å for O, 1.0 Å for V and 1.1 Å for La", "hse06_gap_eV": 5.12, "r2scan_rvv10_gap_without_spin_orbit_coupling_eV": 3.9, "spin_orbit_coupling_included": true, "bare_ionisation_energy_eV": 8.26, "bare_electron_affinity_eV": 3.14}, "film": {"formula": "CaO2H2", "space_group": "P-3m1", "lattice_lengths_A": [3.573, 3.573, 4.729], "face": "(0001)", "cells_in_the_ending": 1, "outer_planes_before_relaxing": "H, O at 1.0 Å, Ca at 2.1 Å", "on_the_relaxed_bare_face": "each element's outermost atom lies at a depth of 0.0 Å for H, 1.0 Å for O and 2.1 Å for Ca", "note": "The lattice lengths are the unstrained crystal's, and the bare levels the strained film's.", "hse06_gap_eV": 6.14, "r2scan_rvv10_gap_without_spin_orbit_coupling_eV": 4.93, "spin_orbit_coupling_included": false, "bare_ionisation_energy_eV": 5.87, "bare_electron_affinity_eV": -0.27}, "fit": "8 cells of CaO₂H₂(0001) on 2 of LaVO₄(010), with [11-20] along [101], in 90.9 Å² and 280 atoms; the film is strained by +4.7% and −1.8% in the plane and −1.2% along its normal", "values": {"valence_offset_eV": 0.68, "conduction_offset_eV": 1.7, "work_of_separation_J_per_m2": 0.48, "shortest_distance_across_A": 1.88, "interface_dipole_eV": -1.71, "alignment": "staggered (type II), with the lower conduction edge in LaVO₄ and the higher valence edge in CaO₂H₂"}, "standard_errors": {}, "definitions": {"valence_offset_eV": "The film's valence edge less the substrate's.", "conduction_offset_eV": "The film's conduction edge less the substrate's.", "work_of_separation_J_per_m2": "The energy to part the interface into two relaxed slabs, with the film still strained.", "shortest_distance_across_A": "The shortest distance between an atom of the substrate and one of the film.", "interface_dipole_eV": "How far joining raises the film's levels against the substrate's, from where a common vacuum level puts them."}, "search": ["the learned potential PET-MAD, with D3's dispersion, relaxed 32 placings, and has a work of separation of 0.50 J/m² for this one", "LaVO₄ ends, before relaxing and in one cell of its face, in O, O at 0.8 Å, LaVO at 1.2 Å, O at 1.6 Å (the cut goes through a plane of O₂, and leaves it partly filled, with O)", "CaO₂H₂ ends, before relaxing and in one cell of its face, in H, O at 1.0 Å, Ca at 2.1 Å"], "other_endings": [], "bonding": "shortest distance across 1.88 Å (H–O, the film's atom first); contacts within 1.17 times their covalent radii and 0.7 Å of both atoms' shortest: O–La 3.3 per nm² at 2.40–3.15 Å, Ca–O 2.2 per nm² at 2.42–2.63 Å, H–La 2.2 per nm² at 2.71–2.75 Å", "structure": {"cell_A": [[-1.813, 6.779, 0.0], [-13.414, 0.0, 0.0], [0.0, 0.0, 50.4]], "symbols": "O O O La V O O V La O O O O O O La V O O V La O O O O O O La V O O V La O O O O O O La V O O V La O O O O O O La V O O V La O O O O O O La V O O V La O O O O O O La V O O V La O O O O O O La V O O V La O O O O O O La V O O V La O O O O O O La V O O V La O O O H O Ca O H H O Ca O H H O Ca O H H O Ca O H H O Ca O H H O Ca O H H O Ca O H H O Ca O H H O Ca O H H O Ca O H H O Ca O H H O Ca O H H O Ca O H H O Ca O H H O Ca O H H O Ca O H H O Ca O H H O Ca O H H O Ca O H H O Ca O H H O Ca O H H O Ca O H H O Ca O H H O Ca O H H O Ca O H H O Ca O H H O Ca O H H O Ca O H H O Ca O H H O Ca O H H O Ca O H H O Ca O H", "substrate_atoms": 120, "positions_from_the_learned_potential_A": [[-2.25, 5.15, 6.78], [-6.49, 6.56, 7.35], [-4.25, 2.8, 8.01], [-4.32, 5.33, 7.92], [-7.62, 5.4, 7.81], [-6.56, 4.06, 8.07], [-2.04, 0.9, 8.42], [-3.16, 2.06, 9.07], [-6.49, 1.87, 9.17], [-1.64, 6.03, 9.24], [-2.07, 3.22, 9.64], [-4.28, 5.22, 10.31], [-4.24, 1.5, 10.3], [-6.42, 3.5, 11.03], [-6.88, 0.8, 11.44], [-2.02, 4.91, 11.42], [-5.41, 4.76, 11.53], [-6.52, 5.95, 11.97], [-2.23, 2.6, 12.33], [-1.13, 1.35, 12.74], [-4.45, 1.51, 12.8], [-4.44, 4.16, 12.81], [-2.21, 0.11, 13.16], [-1.84, 5.04, 13.92], [-6.68, 1.73, 13.95], [-6.31, 6.67, 14.71], [-4.08, 2.62, 15.06], [-4.07, 5.27, 15.07], [-7.39, 5.43, 15.13], [-6.29, 4.18, 15.54], [-2.03, 0.79, 15.96], [-3.13, 2.04, 16.37], [-6.52, 1.88, 16.43], [-1.63, 6.01, 16.44], [-2.05, 3.28, 16.79], [-4.23, 5.12, 17.55], [-4.29, 1.66, 17.58], [-6.47, 3.5, 18.34], [-6.89, 0.77, 18.69], [-2.0, 4.9, 18.7], [-5.39, 4.74, 18.76], [-6.49, 5.98, 19.11], [-2.29, 2.55, 19.54], [-1.17, 1.35, 19.97], [-4.53, 1.49, 20.01], [-4.45, 4.19, 20.07], [-2.15, 0.05, 20.43], [-1.74, 4.9, 21.23], [-6.78, 1.8, 21.24], [-6.27, 6.55, 21.84], [-4.23, 2.57, 22.16], [-3.98, 5.19, 22.3], [-7.38, 5.46, 22.47], [-6.28, 4.32, 23.2], [-2.21, 0.67, 23.3], [-3.33, 1.96, 23.49], [-6.74, 2.02, 23.79], [-1.72, 6.2, 23.56], [-2.34, 3.28, 23.89], [-4.52, 1.61, 24.65], [-8.96, 5.15, 6.78], [-13.19, 6.56, 7.35], [-10.96, 2.8, 8.01], [-11.03, 5.33, 7.92], [-14.33, 5.4, 7.81], [-13.27, 4.06, 8.07], [-8.75, 0.9, 8.42], [-9.87, 2.06, 9.07], [-13.2, 1.87, 9.17], [-8.35, 6.03, 9.24], [-8.78, 3.22, 9.64], [-10.98, 5.22, 10.31], [-10.94, 1.5, 10.3], [-13.13, 3.5, 11.03], [-13.59, 0.8, 11.44], [-8.72, 4.91, 11.42], [-12.11, 4.76, 11.53], [-13.23, 5.95, 11.97], [-8.94, 2.6, 12.33], [-7.84, 1.35, 12.74], [-11.16, 1.51, 12.8], [-11.15, 4.16, 12.81], [-8.92, 0.11, 13.16], [-8.55, 5.04, 13.92], [-13.39, 1.73, 13.95], [-13.01, 6.67, 14.71], [-10.78, 2.62, 15.06], [-10.78, 5.27, 15.07], [-14.09, 5.43, 15.13], [-13.0, 4.18, 15.54], [-8.74, 0.79, 15.96], [-9.83, 2.04, 16.37], [-13.22, 1.88, 16.43], [-8.34, 6.01, 16.44], [-8.75, 3.28, 16.79], [-10.94, 5.12, 17.55], [-10.99, 1.66, 17.58], [-13.18, 3.5, 18.34], [-13.6, 0.77, 18.69], [-8.71, 4.9, 18.7], [-12.1, 4.74, 18.76], [-13.19, 5.99, 19.11], [-8.98, 2.57, 19.55], [-7.86, 1.37, 19.99], [-11.22, 1.51, 20.03], [-11.15, 4.21, 20.08], [-8.88, 0.1, 20.46], [-8.46, 4.91, 21.24], [-13.46, 1.82, 21.16], [-12.99, 6.62, 21.87], [-10.9, 2.62, 22.21], [-10.72, 5.3, 22.32], [-14.08, 5.47, 22.46], [-12.95, 4.35, 23.16], [-8.96, 0.79, 23.45], [-10.05, 2.13, 23.6], [-13.43, 1.98, 23.64], [-8.44, 6.27, 23.53], [-9.01, 3.43, 23.93], [-11.3, 1.95, 24.76], [-6.36, 5.52, 43.62], [-6.38, 5.51, 42.66], [-3.93, 0.72, 41.54], [-5.99, 0.16, 40.42], [-6.0, 0.16, 39.46], [-6.37, 5.52, 38.9], [-6.38, 5.51, 37.94], [-3.95, 0.72, 36.81], [-6.0, 0.16, 35.68], [-6.01, 0.16, 34.72], [-6.37, 5.51, 34.23], [-6.38, 5.51, 33.26], [-3.95, 0.72, 32.14], [-6.0, 0.16, 31.01], [-6.02, 0.14, 30.05], [-6.29, 5.64, 29.4], [-6.31, 5.61, 28.44], [-3.96, 0.81, 27.09], [-6.13, 0.09, 26.29], [-8.0, 6.53, 25.39], [-9.94, 6.36, 43.62], [-9.96, 6.36, 42.66], [-7.51, 1.57, 41.54], [-9.57, 1.01, 40.42], [-9.58, 1.0, 39.46], [-9.95, 6.36, 38.9], [-9.96, 6.36, 37.94], [-7.53, 1.57, 36.81], [-9.58, 1.01, 35.68], [-9.59, 1.0, 34.72], [-9.95, 6.36, 34.23], [-9.96, 6.36, 33.26], [-7.53, 1.57, 32.14], [-9.58, 1.01, 31.01], [-9.57, 0.96, 30.05], [-9.89, 6.32, 29.65], [-9.87, 6.33, 28.69], [-7.44, 1.52, 27.55], [-9.29, 0.91, 26.39], [-9.2, 0.6, 25.48], [-11.71, 0.43, 43.62], [-11.72, 0.43, 42.66], [-11.1, 2.41, 41.54], [-13.15, 1.86, 40.42], [-13.16, 1.85, 39.46], [-11.72, 0.43, 38.9], [-11.72, 0.43, 37.94], [-11.11, 2.41, 36.81], [-13.16, 1.85, 35.68], [-13.17, 1.85, 34.72], [-11.71, 0.43, 34.23], [-11.72, 0.43, 33.26], [-11.11, 2.41, 32.14], [-13.16, 1.85, 31.01], [-13.33, 1.77, 30.06], [-11.74, 0.73, 29.29], [-11.71, 0.5, 28.36], [-10.93, 2.39, 27.11], [-13.87, 1.83, 26.0], [-1.43, 1.9, 25.98], [-1.87, 1.28, 43.62], [-1.89, 1.28, 42.66], [-1.26, 3.26, 41.54], [-3.31, 2.7, 40.42], [-3.33, 2.7, 39.46], [-1.89, 1.28, 38.9], [-1.89, 1.28, 37.94], [-1.27, 3.26, 36.81], [-3.33, 2.7, 35.68], [-3.34, 2.7, 34.72], [-1.88, 1.28, 34.23], [-1.89, 1.28, 33.26], [-1.27, 3.26, 32.14], [-3.33, 2.7, 31.01], [-3.27, 2.77, 30.05], [-2.0, 1.1, 29.49], [-1.84, 1.26, 28.56], [-1.18, 3.37, 27.79], [-3.05, 2.9, 26.56], [-2.95, 3.23, 25.66], [-5.45, 2.13, 43.62], [-5.47, 2.12, 42.66], [-4.84, 4.11, 41.54], [-6.89, 3.55, 40.42], [-6.91, 3.55, 39.46], [-5.47, 2.13, 38.9], [-5.47, 2.12, 37.94], [-4.85, 4.11, 36.81], [-6.91, 3.55, 35.68], [-6.92, 3.55, 34.72], [-5.46, 2.13, 34.23], [-5.47, 2.12, 33.26], [-4.85, 4.11, 32.14], [-6.91, 3.55, 31.01], [-6.87, 3.5, 30.05], [-5.23, 2.08, 29.41], [-5.38, 2.16, 28.47], [-4.76, 4.17, 27.42], [-6.8, 3.42, 26.1], [-6.89, 4.13, 25.45], [-9.03, 2.97, 43.62], [-9.05, 2.97, 42.66], [-8.42, 4.96, 41.54], [-10.47, 4.4, 40.42], [-10.49, 4.39, 39.46], [-9.05, 2.97, 38.9], [-9.05, 2.97, 37.94], [-8.43, 4.95, 36.81], [-10.49, 4.4, 35.68], [-10.5, 4.39, 34.72], [-9.04, 2.97, 34.23], [-9.05, 2.97, 33.26], [-8.43, 4.95, 32.14], [-10.49, 4.4, 31.01], [-10.49, 4.43, 30.05], [-9.12, 2.91, 29.47], [-9.01, 2.93, 28.52], [-8.4, 4.94, 27.53], [-10.34, 4.49, 26.3], [-10.02, 4.33, 25.41], [-12.61, 3.82, 43.62], [-12.63, 3.82, 42.66], [-12.0, 5.8, 41.54], [-14.05, 5.25, 40.42], [-14.07, 5.24, 39.46], [-12.63, 3.82, 38.9], [-12.63, 3.82, 37.94], [-12.01, 5.8, 36.81], [-14.07, 5.24, 35.68], [-14.08, 5.24, 34.72], [-12.62, 3.82, 34.23], [-12.63, 3.82, 33.26], [-12.01, 5.8, 32.14], [-14.07, 5.24, 31.01], [-14.01, 5.36, 30.06], [-12.27, 3.57, 29.43], [-12.38, 3.72, 28.49], [-11.91, 5.77, 27.43], [-13.98, 5.2, 26.43], [-14.06, 5.08, 25.48], [-2.78, 4.67, 43.62], [-2.8, 4.67, 42.66], [-2.17, 6.65, 41.54], [-4.22, 6.09, 40.42], [-4.24, 6.09, 39.46], [-2.79, 4.67, 38.9], [-2.8, 4.67, 37.94], [-2.18, 6.65, 36.81], [-4.24, 6.09, 35.68], [-4.24, 6.09, 34.72], [-2.79, 4.67, 34.23], [-2.8, 4.67, 33.26], [-2.18, 6.65, 32.14], [-4.24, 6.09, 31.01], [-4.28, 6.06, 30.05], [-2.8, 4.94, 29.62], [-2.79, 4.8, 28.67], [-2.19, 6.63, 27.32], [-4.23, 6.07, 26.18], [-4.12, 6.32, 25.25]], "relaxed_positions_A": [[-2.25, 5.15, 6.78], [-6.49, 6.56, 7.35], [-4.25, 2.8, 8.01], [-4.32, 5.33, 7.92], [-7.62, 5.4, 7.81], [-6.56, 4.06, 8.07], [-2.04, 0.9, 8.42], [-3.16, 2.06, 9.07], [-6.49, 1.87, 9.17], [-1.64, 6.03, 9.24], [-2.07, 3.22, 9.64], [-4.28, 5.22, 10.31], [-4.24, 1.5, 10.3], [-6.42, 3.5, 11.03], [-6.88, 0.8, 11.44], [-2.02, 4.91, 11.42], [-5.41, 4.76, 11.53], [-6.52, 5.95, 11.97], [-2.23, 2.6, 12.33], [-1.13, 1.35, 12.74], [-4.45, 1.51, 12.8], [-4.44, 4.16, 12.81], [-2.21, 0.11, 13.16], [-1.84, 5.04, 13.92], [-6.68, 1.73, 13.95], [-6.31, 6.67, 14.71], [-4.08, 2.62, 15.06], [-4.07, 5.27, 15.07], [-7.39, 5.43, 15.13], [-6.29, 4.18, 15.54], [-2.03, 0.79, 15.96], [-3.13, 2.04, 16.37], [-6.52, 1.88, 16.43], [-1.63, 6.01, 16.44], [-2.05, 3.28, 16.79], [-4.23, 5.12, 17.55], [-4.29, 1.66, 17.58], [-6.47, 3.5, 18.34], [-6.89, 0.77, 18.69], [-2.0, 4.9, 18.7], [-5.39, 4.74, 18.76], [-6.5, 5.98, 19.12], [-2.3, 2.55, 19.53], [-1.17, 1.35, 19.97], [-4.53, 1.48, 20.01], [-4.45, 4.19, 20.07], [-2.15, 0.05, 20.44], [-1.74, 4.91, 21.23], [-6.78, 1.8, 21.24], [-6.26, 6.55, 21.84], [-4.22, 2.57, 22.16], [-3.97, 5.18, 22.3], [-7.37, 5.45, 22.47], [-6.27, 4.3, 23.19], [-2.19, 0.69, 23.29], [-3.33, 1.97, 23.49], [-6.73, 2.0, 23.81], [-1.7, 6.2, 23.58], [-2.35, 3.3, 23.88], [-4.51, 1.6, 24.64], [-8.96, 5.15, 6.78], [-13.19, 6.56, 7.35], [-10.96, 2.8, 8.01], [-11.03, 5.33, 7.92], [-14.33, 5.4, 7.81], [-13.27, 4.06, 8.07], [-8.75, 0.9, 8.42], [-9.87, 2.06, 9.07], [-13.2, 1.87, 9.17], [-8.35, 6.03, 9.24], [-8.78, 3.22, 9.64], [-10.98, 5.22, 10.31], [-10.94, 1.5, 10.3], [-13.13, 3.5, 11.03], [-13.59, 0.8, 11.44], [-8.72, 4.91, 11.42], [-12.11, 4.76, 11.53], [-13.23, 5.95, 11.97], [-8.94, 2.6, 12.33], [-7.84, 1.35, 12.74], [-11.16, 1.51, 12.8], [-11.15, 4.16, 12.81], [-8.92, 0.11, 13.16], [-8.55, 5.04, 13.92], [-13.39, 1.73, 13.95], [-13.01, 6.67, 14.71], [-10.78, 2.62, 15.06], [-10.78, 5.27, 15.07], [-14.09, 5.43, 15.13], [-13.0, 4.18, 15.54], [-8.74, 0.79, 15.96], [-9.83, 2.04, 16.37], [-13.22, 1.88, 16.43], [-8.34, 6.01, 16.44], [-8.75, 3.28, 16.79], [-10.94, 5.12, 17.55], [-10.99, 1.66, 17.58], [-13.18, 3.5, 18.34], [-13.6, 0.77, 18.69], [-8.71, 4.9, 18.7], [-12.1, 4.74, 18.76], [-13.19, 5.99, 19.13], [-8.98, 2.57, 19.55], [-7.86, 1.36, 19.99], [-11.22, 1.51, 20.03], [-11.15, 4.21, 20.08], [-8.87, 0.09, 20.46], [-8.46, 4.91, 21.24], [-13.46, 1.82, 21.17], [-12.99, 6.62, 21.87], [-10.9, 2.61, 22.21], [-10.71, 5.28, 22.32], [-14.08, 5.47, 22.46], [-12.95, 4.34, 23.15], [-8.96, 0.79, 23.45], [-10.05, 2.12, 23.61], [-13.42, 1.98, 23.65], [-8.43, 6.26, 23.54], [-9.05, 3.44, 23.94], [-11.3, 1.93, 24.76], [-6.35, 5.52, 43.62], [-6.36, 5.52, 42.66], [-3.92, 0.73, 41.55], [-5.97, 0.17, 40.42], [-5.99, 0.16, 39.46], [-6.36, 5.52, 38.9], [-6.36, 5.52, 37.94], [-3.94, 0.72, 36.81], [-5.99, 0.17, 35.68], [-6.0, 0.16, 34.72], [-6.36, 5.52, 34.23], [-6.36, 5.52, 33.26], [-3.94, 0.72, 32.14], [-5.99, 0.17, 31.01], [-6.03, 0.16, 30.05], [-6.3, 5.65, 29.39], [-6.31, 5.61, 28.42], [-3.96, 0.81, 27.09], [-6.15, 0.12, 26.27], [-8.01, 6.51, 25.38], [-9.93, 6.37, 43.62], [-9.94, 6.37, 42.66], [-7.5, 1.57, 41.55], [-9.55, 1.02, 40.42], [-9.57, 1.01, 39.46], [-9.94, 6.37, 38.9], [-9.94, 6.37, 37.94], [-7.52, 1.57, 36.81], [-9.57, 1.01, 35.68], [-9.58, 1.01, 34.72], [-9.94, 6.37, 34.23], [-9.94, 6.37, 33.26], [-7.52, 1.57, 32.14], [-9.57, 1.01, 31.01], [-9.56, 0.96, 30.05], [-9.89, 6.3, 29.64], [-9.87, 6.33, 28.68], [-7.44, 1.53, 27.56], [-9.27, 0.92, 26.37], [-9.19, 0.58, 25.47], [-11.7, 0.44, 43.62], [-11.71, 0.43, 42.66], [-11.08, 2.42, 41.55], [-13.13, 1.86, 40.42], [-13.15, 1.86, 39.46], [-11.71, 0.44, 38.9], [-11.71, 0.44, 37.94], [-11.1, 2.42, 36.81], [-13.15, 1.86, 35.68], [-13.16, 1.86, 34.72], [-11.7, 0.44, 34.23], [-11.71, 0.44, 33.26], [-11.1, 2.42, 32.14], [-13.15, 1.86, 31.01], [-13.36, 1.76, 30.07], [-11.73, 0.76, 29.29], [-11.69, 0.5, 28.36], [-10.92, 2.39, 27.11], [-13.89, 1.81, 25.99], [-1.45, 1.89, 25.99], [-1.86, 1.28, 43.62], [-1.88, 1.28, 42.66], [-1.25, 3.27, 41.55], [-3.3, 2.71, 40.42], [-3.32, 2.7, 39.46], [-1.87, 1.28, 38.9], [-1.88, 1.28, 37.94], [-1.26, 3.27, 36.81], [-3.32, 2.71, 35.68], [-3.33, 2.71, 34.72], [-1.87, 1.28, 34.23], [-1.88, 1.28, 33.26], [-1.26, 3.27, 32.14], [-3.32, 2.71, 31.01], [-3.26, 2.78, 30.05], [-2.01, 1.09, 29.51], [-1.83, 1.26, 28.58], [-1.17, 3.37, 27.77], [-3.04, 2.89, 26.55], [-2.94, 3.25, 25.66], [-5.44, 2.13, 43.62], [-5.46, 2.13, 42.66], [-4.83, 4.12, 41.55], [-6.88, 3.56, 40.42], [-6.9, 3.55, 39.46], [-5.45, 2.13, 38.9], [-5.46, 2.13, 37.94], [-4.84, 4.11, 36.81], [-6.9, 3.55, 35.68], [-6.91, 3.55, 34.72], [-5.45, 2.13, 34.23], [-5.46, 2.13, 33.26], [-4.84, 4.11, 32.14], [-6.9, 3.55, 31.01], [-6.86, 3.51, 30.05], [-5.22, 2.08, 29.41], [-5.38, 2.16, 28.46], [-4.75, 4.17, 27.42], [-6.79, 3.41, 26.09], [-6.86, 4.14, 25.46], [-9.02, 2.98, 43.62], [-9.04, 2.98, 42.66], [-8.41, 4.96, 41.55], [-10.46, 4.4, 40.42], [-10.48, 4.4, 39.46], [-9.03, 2.98, 38.9], [-9.04, 2.98, 37.94], [-8.42, 4.96, 36.81], [-10.48, 4.4, 35.68], [-10.49, 4.4, 34.72], [-9.03, 2.98, 34.23], [-9.04, 2.98, 33.26], [-8.42, 4.96, 32.14], [-10.48, 4.4, 31.01], [-10.49, 4.43, 30.05], [-9.13, 2.92, 29.47], [-9.01, 2.94, 28.51], [-8.41, 4.95, 27.51], [-10.35, 4.5, 26.29], [-9.99, 4.32, 25.41], [-12.6, 3.83, 43.62], [-12.62, 3.82, 42.66], [-11.99, 5.81, 41.55], [-14.04, 5.25, 40.42], [-14.06, 5.25, 39.46], [-12.61, 3.83, 38.9], [-12.62, 3.82, 37.94], [-12.0, 5.81, 36.81], [-14.06, 5.25, 35.68], [-14.07, 5.25, 34.72], [-12.61, 3.83, 34.23], [-12.62, 3.82, 33.26], [-12.0, 5.81, 32.14], [-14.06, 5.25, 31.01], [-13.99, 5.39, 30.06], [-12.29, 3.56, 29.42], [-12.38, 3.73, 28.48], [-11.91, 5.78, 27.42], [-13.98, 5.21, 26.43], [-14.11, 5.11, 25.48], [-2.77, 4.67, 43.62], [-2.78, 4.67, 42.66], [-2.16, 6.66, 41.55], [-4.21, 6.1, 40.42], [-4.22, 6.09, 39.46], [-2.78, 4.67, 38.9], [-2.78, 4.67, 37.94], [-2.17, 6.66, 36.81], [-4.22, 6.1, 35.68], [-4.23, 6.09, 34.72], [-2.78, 4.67, 34.23], [-2.78, 4.67, 33.26], [-2.17, 6.66, 32.14], [-4.22, 6.1, 31.01], [-4.28, 6.06, 30.05], [-2.8, 4.94, 29.62], [-2.79, 4.79, 28.67], [-2.18, 6.64, 27.34], [-4.23, 6.06, 26.18], [-4.08, 6.34, 25.26]], "largest_force_eV_per_A": 0.06}, "notes_on_the_results": {"warnings": ["LaVO₄'s bare levels, and so the dipole, are those of its partly filled plane, and may be far from a real surface's. So may the line-up, where the crystals hardly bond.", "The joined cell has rearranged, moving an atom of H in CaO₂H₂ by 1.8 Å, and another search could end elsewhere."]}, "run_times": ["structure search with the learned potential PET-MAD and D3 (280 atoms): 1,246 s on 16 vCPUs (AMD EPYC).", "r²SCAN+rVV10 potentials and edges of a bulk crystal in our DFT code, 2 runs (5 to 24 atoms): 5 to 20 s each on 16 vCPUs (AMD EPYC).", "HSE06 band edges of a bulk crystal in our DFT code (24 atoms): 9 s on 60 vCPUs (AMD EPYC).", "HSE06 band edges of a bulk crystal in our DFT code (5 atoms): 4 s on 16 vCPUs (AMD EPYC).", "r²SCAN+rVV10 relaxation of a slab in our DFT code, 3 runs (120 to 280 atoms): 167 to 1,125 s each on 16 vCPUs (AMD EPYC).", "r²SCAN+rVV10 single point of a slab in our DFT code, 3 runs (120 to 280 atoms): 89 to 889 s each on 16 vCPUs (AMD EPYC, Intel Xeon)."]}